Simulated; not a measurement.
{"series": "Single impacts of Xe at 6.8 eV on bare Pt(111), aimed at point 4 of an evenly scattered sequence", "what_changes": "the angle from the normal", "about": "These values are gathered from the members' own records, and the series may have further members that aren't given here. A pair of members is compared in the methods that have both. The methods disagree on it if two put it in opposite orders, each by more than any stated margin, and it's otherwise too close to tell if one is within that margin. Signs are counted likewise. A percentage is null where the mean size is within the margin. Agreement between methods doesn't show that they're right.", "quantities": [{"quantity": "the share of its energy that the projectile takes away, in %", "methods_and_checks": ["Each value is from one trajectory of a neutral atom into a slab at rest, by Born–Oppenheimer dynamics in VASP in the functional that is named. In r²SCAN this method passed our check against measured scattering and trapping of noble gases on Pt and W, which doesn't test damage or sputtering. The periodic cells are small, which can change what leaves and the damage. Such cells were tested against much larger ones with Ar, on a learned potential. Where either cell lost an atom off its top, both lost as many in about 70%. The counts of broken bonds differed by 28% of their mean. Bonds are judged by distance."], "members": [{"member": "30°", "note": "In r²SCAN: The Xe is reflected, and keeps 1.89 eV (27.8% of its energy). Nothing else leaves within 418 fs. No bond is left broken or new.", "r²SCAN": 27.8}, {"member": "45°", "note": "In r²SCAN: The Xe is reflected, and keeps 3.48 eV (51.1% of its energy). Nothing else leaves within 412 fs. No bond is left broken or new.", "r²SCAN": 51.1}]}, {"quantity": "the projectile's greatest depth beneath the host's highest atom, in Å", "methods_and_checks": ["Each value is from one trajectory of a neutral atom into a slab at rest, by Born–Oppenheimer dynamics in VASP in the functional that is named. In r²SCAN this method passed our check against measured scattering and trapping of noble gases on Pt and W, which doesn't test damage or sputtering."], "members": [{"member": "30°", "r²SCAN": -1.59}, {"member": "45°", "r²SCAN": -1.74}]}, {"quantity": "the greatest kinetic energy of any of the slab's atoms, in eV", "methods_and_checks": ["Each value is from one trajectory of a neutral atom into a slab at rest, by Born–Oppenheimer dynamics in VASP in the functional that is named. In r²SCAN this method passed our check against measured scattering and trapping of noble gases on Pt and W, which doesn't test damage or sputtering."], "members": [{"member": "30°", "r²SCAN": 1.94}, {"member": "45°", "r²SCAN": 1.23}]}, {"quantity": "the potential energy at the step with the greatest force on the projectile, in eV", "methods_and_checks": ["Single points in VASP on structures from one r²SCAN trajectory for each member, counted from the slab at rest and the projectile far away. All the methods share those structures, and what an impact leaves is partly chance, so their agreement doesn't make a jump between members a trend. No such energy has been checked against a measurement."], "members": [{"member": "30°", "r²SCAN": 3.93, "r²SCAN+rVV10": 3.58, "PBEsol": 3.21, "RPBE": 4.91}, {"member": "45°", "r²SCAN": 2.97, "r²SCAN+rVV10": 2.58, "PBEsol": 2.28, "RPBE": 3.81}], "agreement": {"margin": 0.2, "all methods": {"on_each_member's_sign": {"agree": 2, "disagree": 0}, "on_each_pair's_order": {"agree": 1, "disagree": 0}}, "r²SCAN+rVV10 against r²SCAN": {"on_each_member's_sign": {"agree": 2, "disagree": 0}, "on_each_pair's_order": {"agree": 1, "disagree": 0}, "mean_difference": -0.37, "mean_absolute_difference_as_percent_of_the_mean_size": 10.7, "mean_absolute_difference_in_changes_between_members_as_percent_of_their_mean_size": 4.2}, "PBEsol against r²SCAN": {"on_each_member's_sign": {"agree": 2, "disagree": 0}, "on_each_pair's_order": {"agree": 1, "disagree": 0}, "mean_difference": -0.705, "mean_absolute_difference_as_percent_of_the_mean_size": 20.4, "mean_absolute_difference_in_changes_between_members_as_percent_of_their_mean_size": 3.1}, "RPBE against r²SCAN": {"on_each_member's_sign": {"agree": 2, "disagree": 0}, "on_each_pair's_order": {"agree": 1, "disagree": 0}, "mean_difference": 0.91, "mean_absolute_difference_as_percent_of_the_mean_size": 26.4, "mean_absolute_difference_in_changes_between_members_as_percent_of_their_mean_size": 14.6}}}]}